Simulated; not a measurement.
{"series": "The (111) films of CoSi2 (fluorite) with both faces ending in Si that, as cut, lies 0.77 Å above the next layer, of Co", "what_changes": "the thickness", "about": "These values are gathered from the members' own records, and the series may have further members that aren't given here. A pair of members is compared in the methods that have both. The methods disagree on it if two put it in opposite orders, each by more than any stated margin, and it's otherwise too close to tell if one is within that margin. Signs are counted likewise. A percentage is null where the mean size is within the margin. Agreement between methods doesn't show that they're right.", "quantities": [{"quantity": "the ballistic conductance per area along [10-1], in 1/(fΩ m²)", "methods_and_checks": ["Plane-wave DFT in VASP, for perfect, free-standing cuts through the crystal, relaxed in r²SCAN in their shortest repeat, and scaled to each other method's lattice. Sizes are nominal. The ballistic conductance counts the open channels at 300 K, and isn't a resistivity. It hasn't been checked against measurements."], "members": [{"member": "0.31 nm, of CoSi2", "r²SCAN": 1.12, "PBEsol": 1.12, "RPBE": 1.09}, {"member": "0.61 nm, of Co2Si4", "r²SCAN": 1.07, "PBEsol": 1.06, "RPBE": 1.04}, {"member": "0.92 nm, of Co3Si6", "r²SCAN": 0.985, "PBEsol": 0.97, "RPBE": 0.949}, {"member": "1.23 nm, of Co4Si8", "r²SCAN": 0.859, "PBEsol": 0.86, "RPBE": 0.838}, {"member": "1.53 nm, of Co5Si10", "r²SCAN": 0.796, "PBEsol": 0.79, "RPBE": 0.771}, {"member": "1.84 nm, of Co6Si12", "r²SCAN": 0.823, "PBEsol": 0.817, "RPBE": 0.799}, {"member": "2.45 nm, of Co8Si16", "r²SCAN": 0.787, "PBEsol": 0.783, "RPBE": 0.761}, {"member": "3.07 nm, of Co10Si20", "r²SCAN": 0.757, "PBEsol": 0.756, "RPBE": 0.733}, {"member": "3.99 nm, of Co13Si26", "r²SCAN": 0.751, "PBEsol": 0.746, "RPBE": 0.727}, {"member": "4.91 nm, of Co16Si32", "r²SCAN": 0.746, "PBEsol": 0.744, "RPBE": 0.722}], "agreement": {"margin": 0.02, "all methods": {"on_each_member's_sign": {"agree": 10, "disagree": 0}, "on_each_pair's_order": {"agree": 41, "disagree": 0, "too_close_to_tell": 4}}, "PBEsol against r²SCAN": {"on_each_member's_sign": {"agree": 10, "disagree": 0}, "on_each_pair's_order": {"agree": 41, "disagree": 0, "too_close_to_tell": 4}, "mean_difference": -0.0048, "mean_absolute_difference_as_percent_of_the_mean_size": 0.6, "mean_absolute_difference_in_changes_between_members_as_percent_of_their_mean_size": 3.6}, "RPBE against r²SCAN": {"on_each_member's_sign": {"agree": 10, "disagree": 0}, "on_each_pair's_order": {"agree": 41, "disagree": 0, "too_close_to_tell": 4}, "mean_difference": -0.0264, "mean_absolute_difference_as_percent_of_the_mean_size": 3.0, "mean_absolute_difference_in_changes_between_members_as_percent_of_their_mean_size": 3.1}}}, {"quantity": "the ballistic conductance per area along [1-21], in 1/(fΩ m²)", "methods_and_checks": ["Plane-wave DFT in VASP, for perfect, free-standing cuts through the crystal, relaxed in r²SCAN in their shortest repeat, and scaled to each other method's lattice. Sizes are nominal. The ballistic conductance counts the open channels at 300 K, and isn't a resistivity. It hasn't been checked against measurements."], "members": [{"member": "0.31 nm, of CoSi2", "r²SCAN": 1.12, "PBEsol": 1.11, "RPBE": 1.09}, {"member": "0.61 nm, of Co2Si4", "r²SCAN": 1.04, "PBEsol": 1.03, "RPBE": 1.01}, {"member": "0.92 nm, of Co3Si6", "r²SCAN": 0.978, "PBEsol": 0.97, "RPBE": 0.949}, {"member": "1.23 nm, of Co4Si8", "r²SCAN": 0.854, "PBEsol": 0.855, "RPBE": 0.834}, {"member": "1.53 nm, of Co5Si10", "r²SCAN": 0.795, "PBEsol": 0.79, "RPBE": 0.771}, {"member": "1.84 nm, of Co6Si12", "r²SCAN": 0.812, "PBEsol": 0.803, "RPBE": 0.788}, {"member": "2.45 nm, of Co8Si16", "r²SCAN": 0.79, "PBEsol": 0.786, "RPBE": 0.764}, {"member": "3.07 nm, of Co10Si20", "r²SCAN": 0.761, "PBEsol": 0.762, "RPBE": 0.739}, {"member": "3.99 nm, of Co13Si26", "r²SCAN": 0.754, "PBEsol": 0.751, "RPBE": 0.729}, {"member": "4.91 nm, of Co16Si32", "r²SCAN": 0.753, "PBEsol": 0.753, "RPBE": 0.728}], "agreement": {"margin": 0.02, "all methods": {"on_each_member's_sign": {"agree": 10, "disagree": 0}, "on_each_pair's_order": {"agree": 39, "disagree": 0, "too_close_to_tell": 6}}, "PBEsol against r²SCAN": {"on_each_member's_sign": {"agree": 10, "disagree": 0}, "on_each_pair's_order": {"agree": 39, "disagree": 0, "too_close_to_tell": 6}, "mean_difference": -0.0047, "mean_absolute_difference_as_percent_of_the_mean_size": 0.6, "mean_absolute_difference_in_changes_between_members_as_percent_of_their_mean_size": 3.6}, "RPBE against r²SCAN": {"on_each_member's_sign": {"agree": 10, "disagree": 0}, "on_each_pair's_order": {"agree": 40, "disagree": 0, "too_close_to_tell": 5}, "mean_difference": -0.0255, "mean_absolute_difference_as_percent_of_the_mean_size": 2.9, "mean_absolute_difference_in_changes_between_members_as_percent_of_their_mean_size": 2.7}}}, {"quantity": "the excess energy over the bulk and any surplus element, for the nominal surface, as a mean of both faces, in J/m²", "methods_and_checks": ["Plane-wave DFT in VASP, for perfect, free-standing cuts through the crystal, relaxed in r²SCAN in their shortest repeat, and scaled to each other method's lattice. Sizes are nominal. The ballistic conductance counts the open channels at 300 K, and isn't a resistivity. It hasn't been checked against measurements."], "members": [{"member": "0.31 nm, of CoSi2", "r²SCAN": 1.55, "PBEsol": 1.62, "RPBE": 1.23}, {"member": "0.61 nm, of Co2Si4", "r²SCAN": 1.61, "PBEsol": 1.65, "RPBE": 1.26}, {"member": "0.92 nm, of Co3Si6", "r²SCAN": 1.75, "PBEsol": 1.79, "RPBE": 1.38}, {"member": "1.23 nm, of Co4Si8", "r²SCAN": 1.69, "PBEsol": 1.73, "RPBE": 1.33}, {"member": "1.53 nm, of Co5Si10", "r²SCAN": 1.68, "PBEsol": 1.72, "RPBE": 1.32}, {"member": "1.84 nm, of Co6Si12", "r²SCAN": 1.71, "PBEsol": 1.75, "RPBE": 1.35}, {"member": "2.45 nm, of Co8Si16", "r²SCAN": 1.7, "PBEsol": 1.73, "RPBE": 1.33}, {"member": "3.07 nm, of Co10Si20", "r²SCAN": 1.69, "PBEsol": 1.73, "RPBE": 1.33}, {"member": "3.99 nm, of Co13Si26", "r²SCAN": 1.7, "PBEsol": 1.73, "RPBE": 1.33}, {"member": "4.91 nm, of Co16Si32", "r²SCAN": 1.7, "PBEsol": 1.73, "RPBE": 1.33}], "agreement": {"margin": 0.03, "all methods": {"on_each_member's_sign": {"agree": 10, "disagree": 0}, "on_each_pair's_order": {"agree": 22, "disagree": 0, "too_close_to_tell": 23}}, "PBEsol against r²SCAN": {"on_each_member's_sign": {"agree": 10, "disagree": 0}, "on_each_pair's_order": {"agree": 23, "disagree": 0, "too_close_to_tell": 22}, "mean_difference": 0.04, "mean_absolute_difference_as_percent_of_the_mean_size": 2.4, "mean_absolute_difference_in_changes_between_members_as_percent_of_their_mean_size": 18.2}, "RPBE against r²SCAN": {"on_each_member's_sign": {"agree": 10, "disagree": 0}, "on_each_pair's_order": {"agree": 22, "disagree": 0, "too_close_to_tell": 23}, "mean_difference": -0.359, "mean_absolute_difference_as_percent_of_the_mean_size": 21.4, "mean_absolute_difference_in_changes_between_members_as_percent_of_their_mean_size": 25.4}}}]}